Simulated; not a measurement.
{"formula": "Mg3VN3", "space_group": "Cmcm", "property": "orbital make-up of the electronic states", "method": {"name": "r²SCAN, with Löwdin's projections of the states", "program": "our DFT code", "known_error": "In our tests on 61 crystals, our DFT code and VASP agreed within 0.05 eV on a centre and 1 point on a share nine times in ten, but another choice of orbitals often changes a share by 10 to 60% of itself, and typically moves a centre by 0.1 eV, or by 0.3 for an early metal's d and 0.7 for a metal's p."}, "notes": ["Our DFT code projects the states on free atoms' orbitals, made orthogonal by Löwdin's method, and our own script averages over energy, so counts and shares are approximate.", "A shell's centre is the mean energy of the middle 80% of its filled states, over all its element's atoms, and its marks are the means around their 10% and 90% points. Its count includes its share of the bonds, so a formally empty shell has one too.", "What a shell has below the lowest energy that is counted, as in the 2s bands of N, O and F, is left out, so its count can be short.", "Energies are from the valence-band top, and states are counted down to −12 eV. A shell may have gaps between its marks, so its centre is a mean and needn't be a level. Weight in a distant band can pull a mark far out, and the centre too.", "The shares of the highest filled and the lowest empty state are means over any states that are degenerate with them. Those within 0.3 eV can differ, since a flatter band nearby can outweigh that state."], "caution": "Some of these results are doubtful; see the notes after them.", "values": {"filled_shells": {"V 3d": {"electrons_per_atom": 3.5, "centre_eV": -3.29, "lower_mark_eV": -5.5, "upper_mark_eV": -0.7}, "N 2p": {"electrons_per_atom": 4.6, "centre_eV": -3.75, "lower_mark_eV": -5.6, "upper_mark_eV": -2.1}}, "shares_within_0.3_eV_of_the_valence_band_top_percent": {"V 3d": 67, "N 2p": 7, "the rest": 26}, "shares_within_0.3_eV_of_the_conduction_band_bottom_percent": {"N 2p": 23, "V 3d": 21, "the rest": 57}, "shares_of_the_highest_filled_state_percent": {"V 3d": 76, "N 2p": 3, "the rest": 21}, "shares_of_the_lowest_empty_state_percent": {"N 2p": 27, "V 3d": 2, "the rest": 71}}, "structure": {"cell": {"a": 7.757, "b": 9.707, "c": 4.42}, "sites": [["Mg", "4c", 0, 0.1061, 0.25], ["Mg", "8g", 0.221, 0.3917, 0.25], ["V", "4c", 0, 0.6941, 0.25], ["N", "4c", 0, 0.8801, 0.25], ["N", "8g", 0.2072, 0.6144, 0.25]], "relaxed_in": "r²SCAN", "starting_structure": "a guess, made by putting other elements into another crystal's structure, and relaxing or resizing it with learned potentials"}, "ground_state": {"method": "r²SCAN", "program": "our DFT code", "energy_above_hull_meV_per_atom": 43, "magnetic_order": "none"}, "notes_on_the_results": {"notes": ["The rest of the states lies in shells that aren't named, such as most elements' outer s, or in no orbital, as between the atoms. At the conduction-band bottom it is so large that the named shells are a poor description. Most metals' empty p shells aren't projected on, so their neighbours' counts and shares take in part of that weight.", "The remaining notes are on the crystal's structure and ground state.", "At its size, the gap in r²SCAN is typically 20 to 40% too narrow, by our tests, and can be under half the real one."]}, "run_times": {"this_property": ["Our DFT code, r²SCAN single point with density of states (14 atoms, 175 k-points, 1,053-point k-mesh for the density of states): 13 s on 16 vCPUs (AMD EPYC)."]}}